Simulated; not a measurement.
{"formula": "Cs2TaSBr5", "space_group": "I4mm", "property": "effective masses", "method": {"name": "r²SCAN+rVV10 without spin–orbit coupling or phonons, as the bare bands' conductivity masses, averaged over each edge's carriers at 300 K", "program": "The DFT code and BoltzTraP2 26.3.1", "known_error": "In our tests against HSE06 with spin–orbit coupling, r²SCAN's mean masses were 8% off for the electrons of 12 semiconductors and 13% off for the holes of nine, which were mostly too light."}, "notes": ["A carrier's mass is the harmonic mean over directions.", "The distance to the next band is the least at one k-point, among the states within 0.1 eV of the edge.", "Spin–orbit coupling on its heavy atoms can change the masses markedly.", "Spin–orbit coupling splits a degenerate valence top, and can make the holes' density-of-states mass lighter.", "Coordinates of k are in the reciprocal axes of the conventional cell.", "The remaining notes are on the crystal's structure and ground state.", "The gap of a halide in r²SCAN+rVV10 is typically 25 to 35% too narrow, by our tests."], "values": {"electron_mass_mₑ": 1.5, "electron_masses_by_direction_mₑ": {"in the ab plane": 1.1, "along c": 20}, "electron_density_of_states_mass_mₑ": 2.3, "effective_density_of_conduction_states_at_300_K_per_cm3": 9e+19, "conduction_bottom_at": "zone-boundary point k = (0, 0, 1)", "distance_to_the_next_conduction_band_eV": 0.7, "hole_mass_mₑ": 1.9, "hole_masses_by_direction_mₑ": {"in the ab plane": 3.1, "along c": 1.1}, "hole_density_of_states_mass_mₑ": 4.4, "effective_density_of_valence_states_at_300_K_per_cm3": 2.3e+20, "valence_top_at": "Γ", "distance_to_the_next_valence_band_eV": 0.0}, "structure": {"cell": {"a": 7.419, "c": 10.867}, "sites": [["Cs", "4b", 0, 0.5, 0], ["Ta", "2a", 0, 0, 0.2256], ["S", "2a", 0, 0, 0.0237], ["Br", "2a", 0, 0, 0.4817], ["Br", "8c", 0.243, 0.243, 0.2513]], "relaxed_in": "r²SCAN+rVV10", "starting_structure": "a guess, made by putting other elements into another crystal's structure, and relaxing or resizing it with learned potentials"}, "ground_state": {"method": "r²SCAN+rVV10", "program": "dft", "energy_above_hull_meV_per_atom": 0, "magnetic_order": "none"}, "notes_on_the_results": {"notes": ["Two bands meet at the valence top, to within 5 meV."]}, "run_times": {"this_property": ["r²SCAN+rVV10 single point with band energies (9 atoms, 3×3×3 k-mesh, bands at 27 k-points): 16 s on 4 vCPUs (Intel Xeon).", "r²SCAN+rVV10 single point with band energies, 4 runs (9 atoms, 3×3×3 k-mesh): from 7 s (bands at 254 k-points) to 21 s (bands at 320 k-points) on 16 vCPUs, summing to 48 s.", "BoltzTraP2, band interpolation and Boltzmann transport (9 atoms, 7 bands, 406 irreducible k-points): 3 s on 4 vCPUs (AMD EPYC).", "Together these used 14 vCPU-minutes."]}}